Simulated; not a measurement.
{"formula": "VS2", "space_group": "P6_3/mmc", "property": "a calculation that gave no result", "of": {"calculation": "a fit to the energies of spin orders", "settings": {"transition": "Néel"}}, "method": {"name": "a fit to the energies of spin orders, for the crystal as relaxed in r²SCAN+rVV10", "program": "The DFT code for the ground state"}, "notes": ["The remaining notes are on the crystal's structure and ground state.", "r²SCAN+rVV10 can choose the wrong magnetic order, or give one to a crystal that really has none."], "caution": "The crystal's structure or ground state is in some doubt; see the notes after the results.", "structure": {"cell": {"a": 3.177, "c": 12.077}, "sites": [["V", "2b", 0, 0, 0.25], ["S", "4f", "1/3", "2/3", 0.1275]], "relaxed_in": "r²SCAN+rVV10", "starting_structure": "a guess, made by putting other elements into a known structure and scaling its cell"}, "ground_state": {"method": "r²SCAN+rVV10", "program": "dft", "energy_above_hull_meV_per_atom": 14, "magnetic_order": "antiferromagnetic"}, "notes_on_the_results": {"notes": ["The calculation in r²SCAN+rVV10 gave no ordering temperature. The couplings were to be fitted to the energies of collinear orders. 13 runs were made, in cells of up to 24 atoms, of which 7 are left out, for moments that changed their sizes or directions. The k-meshes have 48 to 243 points. That leaves too few to fix the couplings, so there are no values. Spins that turn over or change size with their order don't follow a Heisenberg model.", "The remaining notes are on the crystal's structure and ground state.", "Calculated moments can open a gap as narrow as this crystal's in one that is really a metal, as r²SCAN's do in TaSe₂, though a real gap may also be wider."]}, "run_times": {"this_calculation": ["r²SCAN+rVV10 single point, 8 runs (spin-polarised): from 9 s (6 atoms, 243 k-points) to 22 s (12 atoms, 100 k-points) on 4 vCPUs (Intel Xeon), summing to 2.3 min.", "r²SCAN+rVV10 single point, 10 runs (spin-polarised): from 5 s to 30 s (both of those: 24 atoms, 48 k-points) on 16 vCPUs, summing to 1.8 min.", "Together these used 38 vCPU-minutes."]}}